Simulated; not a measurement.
{"material": "R-3m HgIn(01-12) on Fm-3m K₂PtCl₆(100)", "family": "metals on semiconductors and insulators", "design": {"substrate": "K2PtCl6", "film": "HgIn", "fit": 1}, "method": "One abrupt interface between two stoichiometric slabs in vacuum, at 0 K, with the film strained to the substrate. Indices are on the axes of each space group's standard setting. Each crystal was relaxed beforehand in r²SCAN+rVV10 in VASP. The learned potential PET-MAD ranked its faces and endings, and with D3 chose the arrangement, and but for magnetic metals and some other magnets set the film's thinning and inner displacements and each slab's far face, which DFT holds as they are. r²SCAN+rVV10 in our DFT code (PAW, 480 eV, dipole correction) relaxed up to 6 Å on each side of the interface, and the same atoms of each slab alone, for up to three pairs of endings. The values are those of the pair with the highest work of separation less the cost of its two cuts, which is the potential's less what the bare slabs gain in DFT. Band edges are those of the unstrained bulk crystals in HSE06, plus any spin–orbit shift from r²SCAN in VASP, lined up by the atoms' potentials in each slab's middle, and followed to the interface along any field there.", "check_against_measurements": {"summary": "The barriers were compared with published measurements on 249 pairs, whatever face was measured and with a pair's two barriers related by its measured gap, and were 0.45 eV off for electrons and 0.53 for holes (root mean square), with the largest misses on wide gaps. Their differences between two substrates under one metal beat predicting none, though for electrons only narrowly without the gaps of over 5 eV, but those between two metals on one substrate didn't: they were 0.44 eV off against 0.38, though 70% of those measured at 0.2 eV or more had the right sign. The works were compared with those of 62 pairs, mostly from liquid drops on ceramics or glass and then raised by 28% (the median by which the solid metals' calculated surface energies exceed their liquids' measured surface tensions), and were 0.76 J/m² too high on average, most of all on nitrides, SiC and diamond, and their differences were worse than predicting none (1.04 against 0.54 J/m²). The dipole is unchecked. Where two metals' barriers were calculated to differ by 0.65 eV or more, the measured difference was typically a third of that, so a ranking of metals is the calculation's, and may not hold in real contacts. The 25 electron barriers that were calculated at 0.6 eV or less, with 1.5 eV or more for holes, were 0.5 eV too low on average. About a fifth of the library was added after this comparison: most of its magnets, ordered alloys and semimetals, every crystal of over 24 atoms, and those with Pr, Nd or a noble gas. Eleven electron barriers with those metals, seven of them Cr's, were then 0.77 eV off, or 0.43 without Cr on BN, which was 2.2 eV too low. Three more were stopped unfinished.", "properties": {"electron barrier": {"bar": "missed, with an error in a change of substrate of 0.63 eV, against a bar of 0.40 and 1.31 for predicting no change", "least_change_taken_as_resolved": "0.65 eV"}, "hole barrier": {"bar": "missed, with an error in a change of substrate of 0.80 eV, against a bar of 0.40 and 1.71 for predicting no change", "least_change_taken_as_resolved": "0.8 eV"}}, "failed": {"a barrier's change between two metals on one substrate": "an error of 0.44 eV, against a bar of 0.40 and 0.38 for predicting no change", "work of separation": "an error in a change of 1.04 J/m², against a bar of 0.45 and 0.54 for predicting no change"}}, "known_limit": "Against measurements of liquid metals on crystals with a gap, this method's works of separation did worse than predicting no change. They are those of ideal, clean faces, and can be many times the measured ones, above all on diamond, SiC and nitrides. Our DFT code often warns that a k-mesh, which is shifted off Γ, lacks the crystal's symmetry. For 107 bulk crystals with that warning, the HSE06 gaps were within 0.1 eV of VASP's. Its effect on the slabs is untested.", "warnings": ["Nothing tests how far the two crystals would react in time, or whether this interface could be grown. Other faces, endings or oxygen contents can give very different values."], "caution": "Some of these results are doubtful; see the notes after them.", "substrate": {"formula": "K2PtCl6", "space_group": "Fm-3m", "lattice_lengths_A": [9.662, 9.662, 9.662], "face": "(100)", "cells_in_the_ending": 1, "outer_planes_before_relaxing": "KCl, PtCl₄ at 2.4 Å (the cut goes through a plane of K₂Cl₂, and leaves it partly filled, with KCl)", "on_the_relaxed_bare_face": "each element's outermost atom lies at a depth of 0.0 Å for Cl, 0.5 Å for K and 2.3 Å for Pt", "hse06_gap_eV": 2.92, "r2scan_rvv10_gap_without_spin_orbit_coupling_eV": 1.95, "spin_orbit_coupling_included": true, "bare_ionisation_energy_eV": 6.54, "bare_electron_affinity_eV": 3.61}, "film": {"formula": "HgIn", "space_group": "R-3m", "lattice_lengths_A": [3.67, 3.67, 12.975], "face": "(01-12)", "cells_in_the_ending": 1, "outer_planes_before_relaxing": "HgIn, HgIn at 2.9 Å", "on_the_relaxed_bare_face": "each element's outermost atom lies at a depth of 0.0 Å for Hg and 0.3 Å for In", "note": "The lattice lengths are the unstrained crystal's, and the bare levels the strained film's.", "bare_work_function_eV": 4.06}, "fit": "8 cells of HgIn(01-12) on 3 of K₂PtCl₆(100), with [01-1-1] along [001], in 140.0 Å² and 188 atoms; the film is strained by +0.3% and −1.3% in the plane and +0.8% along its normal", "values": {"electron_barrier_eV": 0.57, "hole_barrier_eV": 2.35, "work_of_separation_J_per_m2": 0.23, "shortest_distance_across_A": 2.8, "interface_dipole_eV": -0.13}, "standard_errors": {}, "definitions": {"electron_barrier_eV": "The substrate's conduction edge less the Fermi level.", "hole_barrier_eV": "The Fermi level less the substrate's valence edge.", "work_of_separation_J_per_m2": "The energy to part the interface into two relaxed slabs, with the film still strained.", "shortest_distance_across_A": "The shortest distance between an atom of the substrate and one of the film.", "interface_dipole_eV": "How far joining raises the film's levels against the substrate's, from where a common vacuum level puts them."}, "search": ["the learned potential PET-MAD, with D3's dispersion, relaxed 32 placings, and has a work of separation of 0.27 J/m² for this one", "K₂PtCl₆ ends, before relaxing and in one cell of its face, in KCl, PtCl₄ at 2.4 Å (the cut goes through a plane of K₂Cl₂, and leaves it partly filled, with KCl)", "HgIn ends, before relaxing and in one cell of its face, in HgIn, HgIn at 2.9 Å"], "other_endings": [], "bonding": "shortest distance across 2.80 Å (In–Cl, the film's atom first); contacts within 1.17 times their covalent radii and 0.7 Å of both atoms' shortest: In–Cl 1.4 per nm² at 2.80–2.85 Å, Hg–K 2.9 per nm² at 3.42–3.83 Å", "structure": {"cell_A": [[6.832, 6.832, 0.0], [-13.664, 6.832, 0.0], [0.0, 0.0, 48.0]], "symbols": "K Cl Pt Cl Cl Cl Cl Cl K K Cl Pt Cl Cl Cl Cl Cl K K Cl Pt Cl Cl Cl Cl Cl K K Cl Pt Cl Cl Cl Cl Cl K K Cl Pt Cl Cl Cl Cl Cl K K Cl Pt Cl Cl Cl Cl Cl K K Cl Pt Cl Cl Cl Cl Cl K K Cl Pt Cl Cl Cl Cl Cl K K Cl Pt Cl Cl Cl Cl Cl K K Cl Pt Cl Cl Cl Cl Cl K K Cl Pt Cl Cl Cl Cl Cl K K Cl Pt Cl Cl Cl Cl Cl K Hg In Hg In Hg In Hg In Hg In Hg In Hg In Hg In Hg In Hg In Hg In Hg In Hg In Hg In Hg In Hg In Hg In Hg In Hg In Hg In Hg In Hg In Hg In Hg In Hg In Hg In Hg In Hg In Hg In Hg In Hg In Hg In Hg In Hg In Hg In Hg In Hg In Hg In Hg In Hg In", "substrate_atoms": 108, "positions_from_the_learned_potential_A": [[-3.47, 6.83, 7.71], [-3.44, 10.24, 7.25], [-3.42, 10.24, 9.6], [-5.08, 11.88, 9.65], [-1.76, 8.6, 9.61], [-5.07, 8.6, 9.66], [-8.6, 5.06, 9.61], [-3.39, 10.25, 11.93], [-6.83, 10.24, 12.03], [-3.41, 6.83, 12.11], [-0.01, 6.83, 12.16], [-6.83, 6.83, 14.49], [-1.65, 8.48, 14.49], [-5.19, 12.02, 14.49], [-8.48, 5.19, 14.49], [-5.19, 8.48, 14.49], [-6.83, 6.83, 16.82], [-3.42, 6.83, 16.91], [-6.83, 10.25, 16.91], [-3.42, 10.25, 16.99], [-3.42, 10.25, 19.32], [-5.06, 11.89, 19.32], [-1.77, 8.6, 19.32], [-5.06, 8.6, 19.32], [-8.6, 5.06, 19.32], [-3.43, 10.25, 21.66], [-6.82, 10.23, 21.64], [-10.25, 6.84, 21.71], [-6.77, 6.83, 21.88], [-6.83, 6.83, 24.2], [-1.67, 8.46, 24.09], [-5.13, 12.08, 24.28], [-8.54, 5.24, 24.1], [-5.12, 8.42, 24.22], [0.02, 0.12, 26.64], [-6.75, 10.2, 25.98], [-10.31, 6.83, 7.71], [3.39, 3.41, 7.25], [-10.25, 10.24, 9.6], [1.75, 5.04, 9.65], [-8.59, 8.6, 9.61], [-11.9, 8.6, 9.66], [5.06, 5.06, 9.61], [-10.22, 10.25, 11.93], [0.0, 3.41, 12.03], [-10.25, 6.83, 12.11], [-6.84, 6.83, 12.16], [0.0, 0.0, 14.49], [-8.48, 8.48, 14.49], [1.65, 5.19, 14.49], [5.19, 5.19, 14.49], [1.65, 1.65, 14.49], [0.0, 0.0, 16.82], [-10.25, 6.83, 16.91], [-0.0, 3.42, 16.91], [3.42, 3.42, 16.99], [3.42, 3.42, 19.32], [1.77, 5.06, 19.32], [-8.6, 8.6, 19.32], [1.77, 1.77, 19.32], [-8.6, 11.89, 19.32], [3.42, 3.43, 21.66], [0.02, 3.42, 21.6], [3.47, 6.82, 21.75], [-6.82, 13.59, 21.91], [-0.0, 0.02, 24.23], [-8.47, 8.5, 24.13], [1.71, 5.23, 24.31], [-8.47, 12.01, 24.27], [1.64, 1.68, 24.14], [-0.31, 6.71, 26.62], [-0.11, 3.44, 25.88], [3.36, 6.83, 7.71], [-3.44, 3.41, 7.25], [-3.42, 3.41, 9.6], [-5.08, 5.04, 9.65], [-1.76, 1.77, 9.61], [1.77, 8.6, 9.66], [-1.77, 5.06, 9.61], [-3.39, 3.41, 11.93], [0.0, 10.24, 12.03], [3.42, 6.83, 12.11], [6.83, 6.83, 12.16], [-0.0, 6.83, 14.49], [-1.65, 1.65, 14.49], [-5.19, 5.19, 14.49], [-1.65, 5.19, 14.49], [1.65, 8.48, 14.49], [-0.0, 6.83, 16.82], [3.42, 6.83, 16.91], [-0.0, 10.25, 16.91], [-3.42, 3.42, 16.99], [-3.42, 3.42, 19.32], [-5.06, 5.06, 19.32], [-1.77, 1.77, 19.32], [1.77, 8.6, 19.32], [-1.77, 5.06, 19.32], [-3.45, 3.39, 21.66], [-6.82, 3.43, 21.63], [-3.4, 6.83, 21.69], [0.24, 6.94, 21.92], [0.01, 6.84, 24.23], [-1.71, 1.61, 24.13], [-5.2, 5.15, 24.25], [-1.62, 5.19, 23.93], [1.66, 8.47, 24.5], [-6.93, 6.84, 26.6], [-0.21, 10.29, 25.99], [-0.44, 3.71, 40.75], [-3.42, 3.29, 40.43], [-4.45, 2.23, 37.77], [-1.44, 2.68, 37.69], [-2.16, 1.94, 34.9], [-1.73, 4.93, 34.9], [-2.61, 4.34, 31.97], [3.94, 8.14, 32.08], [2.78, 6.79, 28.69], [-3.3, 2.9, 29.29], [2.98, 7.13, 40.75], [-0.01, 6.7, 40.43], [-1.04, 5.65, 37.77], [1.98, 6.09, 37.69], [1.25, 5.36, 34.9], [1.68, 8.35, 34.9], [0.96, 7.66, 32.03], [0.38, 4.69, 32.16], [-0.35, 3.27, 29.31], [-0.19, 6.31, 29.32], [-3.0, 6.27, 40.75], [-5.98, 5.85, 40.43], [-7.01, 4.8, 37.77], [-4.0, 5.24, 37.69], [-4.72, 4.5, 34.9], [-4.3, 7.49, 34.9], [-5.05, 6.82, 32.01], [-5.59, 3.83, 32.17], [0.6, 9.36, 29.3], [-6.16, 5.57, 29.32], [0.42, 9.69, 40.75], [-2.57, 9.26, 40.43], [-3.6, 8.21, 37.77], [-0.59, 8.65, 37.69], [-1.31, 7.92, 34.9], [-7.71, 4.08, 34.9], [-1.73, 10.33, 31.97], [-2.08, 7.29, 32.11], [-3.2, 5.89, 28.85], [-2.35, 8.84, 29.31], [-5.56, 8.84, 40.75], [-8.55, 8.41, 40.43], [-9.58, 7.36, 37.77], [-6.56, 7.8, 37.69], [-7.28, 7.06, 34.9], [-6.86, 10.05, 34.9], [-7.64, 9.43, 32.02], [-8.09, 6.45, 32.06], [-9.2, 4.99, 28.83], [-8.3, 7.96, 29.15], [-8.98, 5.42, 40.75], [-5.13, 11.82, 40.43], [-6.16, 10.77, 37.77], [-3.15, 11.22, 37.69], [-3.87, 10.48, 34.9], [-10.27, 6.64, 34.9], [-11.06, 6.02, 32.04], [-4.68, 9.81, 32.14], [-5.3, 8.63, 29.17], [-5.31, 11.67, 29.47], [-8.12, 11.4, 40.75], [2.56, 4.14, 40.43], [1.52, 3.09, 37.77], [-9.13, 10.36, 37.69], [-9.85, 9.63, 34.9], [4.24, 5.78, 34.9], [3.38, 5.21, 31.93], [-10.59, 9.01, 32.07], [-11.33, 7.68, 28.98], [2.55, 3.84, 29.31], [-11.54, 7.98, 40.75], [-0.86, 0.72, 40.43], [4.94, 6.5, 37.77], [-12.54, 6.95, 37.69], [-6.43, 13.04, 34.9], [0.83, 2.37, 34.9], [0.12, 1.68, 32.02], [-7.31, 12.41, 32.12], [-8.21, 10.97, 29.12], [5.78, 7.16, 29.17]], "relaxed_positions_A": [[-3.47, 6.83, 7.71], [-3.44, 10.24, 7.25], [-3.42, 10.24, 9.6], [-5.08, 11.88, 9.65], [-1.76, 8.6, 9.61], [-5.07, 8.6, 9.66], [-8.6, 5.06, 9.61], [-3.39, 10.25, 11.93], [-6.83, 10.24, 12.03], [-3.41, 6.83, 12.11], [-0.01, 6.83, 12.16], [-6.83, 6.83, 14.49], [-1.65, 8.48, 14.49], [-5.19, 12.02, 14.49], [-8.48, 5.19, 14.49], [-5.19, 8.48, 14.49], [-6.83, 6.83, 16.82], [-3.42, 6.83, 16.91], [-6.83, 10.25, 16.91], [-3.42, 10.25, 16.99], [-3.42, 10.25, 19.32], [-5.06, 11.89, 19.32], [-1.77, 8.6, 19.32], [-5.06, 8.6, 19.32], [-8.6, 5.06, 19.32], [-3.43, 10.25, 21.65], [-6.83, 10.24, 21.69], [-10.26, 6.84, 21.75], [-6.8, 6.82, 21.82], [-6.84, 6.82, 24.16], [-1.67, 8.46, 24.07], [-5.16, 12.05, 24.18], [-8.53, 5.22, 24.1], [-5.15, 8.43, 24.15], [0.02, 0.09, 26.55], [-6.79, 10.21, 25.99], [-10.31, 6.83, 7.71], [3.39, 3.41, 7.25], [-10.25, 10.24, 9.6], [1.75, 5.04, 9.65], [-8.59, 8.6, 9.61], [-11.9, 8.6, 9.66], [5.06, 5.06, 9.61], [-10.22, 10.25, 11.93], [0.0, 3.41, 12.03], [-10.25, 6.83, 12.11], [-6.84, 6.83, 12.16], [0.0, 0.0, 14.49], [-8.48, 8.48, 14.49], [1.65, 5.19, 14.49], [5.19, 5.19, 14.49], [1.65, 1.65, 14.49], [0.0, 0.0, 16.82], [-10.25, 6.83, 16.91], [0.0, 3.42, 16.91], [3.42, 3.42, 16.99], [3.42, 3.42, 19.32], [1.77, 5.06, 19.32], [-8.6, 8.6, 19.32], [1.77, 1.77, 19.32], [-8.6, 11.89, 19.32], [3.42, 3.43, 21.65], [0.01, 3.42, 21.66], [3.44, 6.82, 21.78], [-6.83, 13.6, 21.81], [-0.01, 0.0, 24.16], [-8.47, 8.48, 24.11], [1.67, 5.21, 24.22], [-8.48, 12.01, 24.19], [1.63, 1.66, 24.09], [-0.23, 6.73, 26.55], [-0.09, 3.43, 25.91], [3.36, 6.83, 7.71], [-3.44, 3.41, 7.25], [-3.42, 3.41, 9.6], [-5.08, 5.04, 9.65], [-1.76, 1.77, 9.61], [1.77, 8.6, 9.66], [-1.77, 5.06, 9.61], [-3.39, 3.41, 11.93], [0.0, 10.24, 12.03], [3.42, 6.83, 12.11], [6.83, 6.83, 12.16], [0.0, 6.83, 14.49], [-1.65, 1.65, 14.49], [-5.19, 5.19, 14.49], [-1.65, 5.19, 14.49], [1.65, 8.48, 14.49], [0.0, 6.83, 16.82], [3.42, 6.83, 16.91], [0.0, 10.25, 16.91], [-3.42, 3.42, 16.99], [-3.42, 3.42, 19.32], [-5.06, 5.06, 19.32], [-1.77, 1.77, 19.32], [1.77, 8.6, 19.32], [-1.77, 5.06, 19.32], [-3.44, 3.4, 21.65], [-6.82, 3.42, 21.69], [-3.41, 6.83, 21.73], [0.16, 6.9, 21.82], [-0.01, 6.82, 24.16], [-1.69, 1.62, 24.09], [-5.2, 5.16, 24.17], [-1.64, 5.18, 23.95], [1.64, 8.46, 24.32], [-6.87, 6.83, 26.54], [-0.14, 10.26, 25.99], [-0.45, 3.45, 40.85], [-3.44, 3.03, 40.54], [-4.47, 1.97, 37.87], [-1.45, 2.42, 37.79], [-2.17, 1.68, 35.0], [-1.75, 4.67, 35.0], [-2.66, 4.3, 32.07], [3.92, 8.1, 32.11], [2.89, 6.87, 28.89], [-3.27, 2.99, 29.32], [2.97, 6.87, 40.85], [-0.02, 6.44, 40.54], [-1.05, 5.39, 37.87], [1.96, 5.83, 37.79], [1.24, 5.1, 35.0], [1.67, 8.09, 35.0], [0.96, 7.66, 32.08], [0.32, 4.7, 32.18], [-0.31, 3.35, 29.33], [-0.07, 6.37, 29.32], [-3.01, 6.01, 40.85], [-6.0, 5.59, 40.54], [-7.03, 4.54, 37.87], [-4.01, 4.98, 37.79], [-4.74, 4.24, 35.0], [-4.31, 7.23, 35.0], [-5.06, 6.83, 32.08], [-5.64, 3.83, 32.18], [0.59, 9.37, 29.28], [-6.05, 5.6, 29.36], [0.4, 9.43, 40.85], [-2.58, 9.0, 40.54], [-3.61, 7.95, 37.87], [-0.6, 8.4, 37.79], [-1.32, 7.66, 35.0], [-7.72, 3.82, 35.0], [-1.77, 10.27, 32.05], [-2.07, 7.25, 32.12], [-3.1, 5.96, 28.89], [-2.41, 8.91, 29.3], [-5.57, 8.58, 40.85], [-8.56, 8.15, 40.54], [-9.59, 7.1, 37.87], [-6.58, 7.54, 37.79], [-7.3, 6.81, 35.0], [-6.87, 9.8, 35.0], [-7.68, 9.41, 32.07], [-8.12, 6.4, 32.12], [-9.03, 5.06, 28.95], [-8.45, 8.05, 29.27], [-8.99, 5.16, 40.85], [-5.14, 11.57, 40.54], [-6.17, 10.51, 37.87], [-3.16, 10.96, 37.79], [-3.88, 10.22, 35.0], [-10.29, 6.38, 35.0], [-11.12, 6.0, 32.1], [-4.72, 9.81, 32.15], [-5.42, 8.59, 29.18], [-5.14, 11.63, 29.4], [-8.14, 11.14, 40.85], [2.54, 3.88, 40.54], [1.51, 2.83, 37.87], [-9.14, 10.1, 37.79], [-9.86, 9.37, 35.0], [4.23, 5.53, 35.0], [3.33, 5.15, 32.05], [-10.64, 8.98, 32.12], [-11.48, 7.74, 29.07], [2.64, 3.91, 29.3], [-11.55, 7.72, 40.85], [-0.87, 0.46, 40.54], [4.93, 6.24, 37.87], [-12.55, 6.69, 37.79], [-6.44, 12.78, 35.0], [0.82, 2.11, 35.0], [0.08, 1.69, 32.08], [-7.34, 12.4, 32.14], [-8.09, 11.05, 29.16], [5.9, 7.23, 29.22]], "largest_force_eV_per_A": 0.035}, "notes_on_the_results": {"warnings": ["K₂PtCl₆'s bare levels, and so the dipole, are those of its partly filled plane, and may be far from a real surface's. So may the line-up, where the crystals hardly bond."]}, "run_times": ["structure search with the learned potential PET-MAD and D3 (188 atoms): 403 s on 16 vCPUs (AMD EPYC).", "r²SCAN+rVV10 potentials and edges of a bulk crystal in our DFT code (9 atoms): 11 s on 16 vCPUs (AMD EPYC).", "HSE06 band edges of a bulk crystal in our DFT code (9 atoms): 14 s on 16 vCPUs (AMD EPYC).", "r²SCAN+rVV10 relaxation of a slab in our DFT code, 3 runs (80 to 188 atoms): 53 to 652 s each on 16 vCPUs (AMD EPYC).", "r²SCAN+rVV10 single point of a slab in our DFT code (188 atoms): 232 s on 60 vCPUs (Intel Xeon).", "r²SCAN+rVV10 single point of a slab in our DFT code, 2 runs (80 to 108 atoms): 55 to 78 s each on 16 vCPUs (AMD EPYC)."]}